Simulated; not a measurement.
{"series": "Wet etching by ClO⁻, as an oxidant, with 3 further water molecules: Si–Si bonds of a centre with H in cages cut from silicon", "what_changes": "the site", "about": "These values are gathered from the members' own records, and the series may have further members that aren't given here. A pair of members is compared in the methods that have both. The methods disagree on it if two put it in opposite orders, each by more than any stated margin, and it's otherwise too close to tell if one is within that margin. Signs are counted likewise. A percentage is null where the mean size is within the margin. Agreement between methods doesn't show that they're right.", "quantities": [{"quantity": "the free-energy barrier at 25 °C, in kJ/mol, as the largest rise from the separate reactants, their complex or an intermediate", "methods_and_checks": ["Each cluster is a free molecule, whose name gives the bond that breaks after a dash, or as atoms 1 and 2 of its SMILES, and one step's rate isn't a film's etch rate. The functionals' values are def2-TZVPD single points by PySCF 2.15.1, in SMD water unless another continuum is named, on B3LYP-D4's structures, which a learned potential proposed, and with B3LYP-D4's vibrations. Any CCSD(T) is Psi4 1.11's DLPNO, with MP2's correction to the basis limit and ωB97M-V's solvation. The separate reactants are the cluster alone, and the etchant with its waters, each at 1 mol/L but for water, which is pure. Every method's barrier is along the path whose top is the lowest found by ωB97M-V, though it may start from a minimum beside that path, and every method's highest free energy is on that same path, which needn't be the lowest by the other methods. These calculations missed their check against measurements. ωB97M-V's barriers are 13 kJ/mol (17%) off on average for molecules in water, and order 49 of 53 clearly different pairs rightly, but its differences are about as far off as the measured ones are large. Against films' etch rates it's 27 kJ/mol (30%) off for Si, Ge and their compounds, and 44 (54%) too low for metals' oxides. It orders only 24 of 35 clear pairs of films rightly, and wrongly makes nitride faster than silica in dilute HF, and Ge slower than Si in H₂O₂.", "The products' complex is the lowest oxidised form that was found, which may lie further steps beyond the last saddle.", "The search sought only the transfer of the oxidant's O, and not of its Cl, which may be much faster."], "members": [{"member": "SiH–Si at a corner of a ten-atom cage cut from silicon and capped with H, as on a (111) face", "note": "Oxidation in several steps.", "ωB97M-V": 61.1, "PBE0-D3(BJ)": 52.6, "r²SCAN-D4": 43.1, "LC-ωPBE-D3(BJ)": 89.7, "ωB97M-V in C-PCM": 58.2}, {"member": "SiH₂–Si on an edge of a ten-atom cage cut from silicon and capped with H, as on a (100) face", "note": "Oxidation in several steps.", "ωB97M-V": 61.2, "PBE0-D3(BJ)": 52.8, "r²SCAN-D4": 43.0, "LC-ωPBE-D3(BJ)": 89.6, "ωB97M-V in C-PCM": 58.3}], "agreement": {"margin": 4.0, "all methods": {"on_each_member's_sign": {"agree": 2, "disagree": 0}, "on_each_pair's_order": {"agree": 0, "disagree": 0, "too_close_to_tell": 1}}, "PBE0-D3(BJ) against ωB97M-V": {"on_each_member's_sign": {"agree": 2, "disagree": 0}, "on_each_pair's_order": {"agree": 0, "disagree": 0, "too_close_to_tell": 1}, "mean_difference": -8.45, "mean_absolute_difference_as_percent_of_the_mean_size": 13.8, "mean_absolute_difference_in_changes_between_members_as_percent_of_their_mean_size": null}, "r²SCAN-D4 against ωB97M-V": {"on_each_member's_sign": {"agree": 2, "disagree": 0}, "on_each_pair's_order": {"agree": 0, "disagree": 0, "too_close_to_tell": 1}, "mean_difference": -18.1, "mean_absolute_difference_as_percent_of_the_mean_size": 29.6, "mean_absolute_difference_in_changes_between_members_as_percent_of_their_mean_size": null}, "LC-ωPBE-D3(BJ) against ωB97M-V": {"on_each_member's_sign": {"agree": 2, "disagree": 0}, "on_each_pair's_order": {"agree": 0, "disagree": 0, "too_close_to_tell": 1}, "mean_difference": 28.5, "mean_absolute_difference_as_percent_of_the_mean_size": 46.6, "mean_absolute_difference_in_changes_between_members_as_percent_of_their_mean_size": null}, "ωB97M-V in C-PCM against ωB97M-V": {"on_each_member's_sign": {"agree": 2, "disagree": 0}, "on_each_pair's_order": {"agree": 0, "disagree": 0, "too_close_to_tell": 1}, "mean_difference": -2.9, "mean_absolute_difference_as_percent_of_the_mean_size": 4.7, "mean_absolute_difference_in_changes_between_members_as_percent_of_their_mean_size": null}}}, {"quantity": "the path's highest free energy above the separate reactants at 25 °C, in kJ/mol", "methods_and_checks": ["Each cluster is a free molecule, whose name gives the bond that breaks after a dash, or as atoms 1 and 2 of its SMILES, and one step's rate isn't a film's etch rate. The functionals' values are def2-TZVPD single points by PySCF 2.15.1, in SMD water unless another continuum is named, on B3LYP-D4's structures, which a learned potential proposed, and with B3LYP-D4's vibrations. Any CCSD(T) is Psi4 1.11's DLPNO, with MP2's correction to the basis limit and ωB97M-V's solvation. The separate reactants are the cluster alone, and the etchant with its waters, each at 1 mol/L but for water, which is pure. Every method's barrier is along the path whose top is the lowest found by ωB97M-V, though it may start from a minimum beside that path, and every method's highest free energy is on that same path, which needn't be the lowest by the other methods. These calculations missed their check against measurements. ωB97M-V's barriers are 13 kJ/mol (17%) off on average for molecules in water, and order 49 of 53 clearly different pairs rightly, but its differences are about as far off as the measured ones are large. Against films' etch rates it's 27 kJ/mol (30%) off for Si, Ge and their compounds, and 44 (54%) too low for metals' oxides. It orders only 24 of 35 clear pairs of films rightly, and wrongly makes nitride faster than silica in dilute HF, and Ge slower than Si in H₂O₂.", "The products' complex is the lowest oxidised form that was found, which may lie further steps beyond the last saddle.", "The search sought only the transfer of the oxidant's O, and not of its Cl, which may be much faster."], "members": [{"member": "SiH–Si at a corner of a ten-atom cage cut from silicon and capped with H, as on a (111) face", "ωB97M-V": 61.1, "PBE0-D3(BJ)": 52.6, "r²SCAN-D4": 43.1, "LC-ωPBE-D3(BJ)": 89.7, "ωB97M-V in C-PCM": 58.2}, {"member": "SiH₂–Si on an edge of a ten-atom cage cut from silicon and capped with H, as on a (100) face", "ωB97M-V": 61.2, "PBE0-D3(BJ)": 52.8, "r²SCAN-D4": 43.0, "LC-ωPBE-D3(BJ)": 89.6, "ωB97M-V in C-PCM": 58.3}], "agreement": {"margin": 4.0, "all methods": {"on_each_member's_sign": {"agree": 2, "disagree": 0}, "on_each_pair's_order": {"agree": 0, "disagree": 0, "too_close_to_tell": 1}}, "PBE0-D3(BJ) against ωB97M-V": {"on_each_member's_sign": {"agree": 2, "disagree": 0}, "on_each_pair's_order": {"agree": 0, "disagree": 0, "too_close_to_tell": 1}, "mean_difference": -8.45, "mean_absolute_difference_as_percent_of_the_mean_size": 13.8, "mean_absolute_difference_in_changes_between_members_as_percent_of_their_mean_size": null}, "r²SCAN-D4 against ωB97M-V": {"on_each_member's_sign": {"agree": 2, "disagree": 0}, "on_each_pair's_order": {"agree": 0, "disagree": 0, "too_close_to_tell": 1}, "mean_difference": -18.1, "mean_absolute_difference_as_percent_of_the_mean_size": 29.6, "mean_absolute_difference_in_changes_between_members_as_percent_of_their_mean_size": null}, "LC-ωPBE-D3(BJ) against ωB97M-V": {"on_each_member's_sign": {"agree": 2, "disagree": 0}, "on_each_pair's_order": {"agree": 0, "disagree": 0, "too_close_to_tell": 1}, "mean_difference": 28.5, "mean_absolute_difference_as_percent_of_the_mean_size": 46.6, "mean_absolute_difference_in_changes_between_members_as_percent_of_their_mean_size": null}, "ωB97M-V in C-PCM against ωB97M-V": {"on_each_member's_sign": {"agree": 2, "disagree": 0}, "on_each_pair's_order": {"agree": 0, "disagree": 0, "too_close_to_tell": 1}, "mean_difference": -2.9, "mean_absolute_difference_as_percent_of_the_mean_size": 4.7, "mean_absolute_difference_in_changes_between_members_as_percent_of_their_mean_size": null}}}]}